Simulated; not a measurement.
{"material": "Fm-3m AgCl(100) on C2/m As₂Te₃(100)", "family": "junctions of semiconductors and insulators", "design": {"substrate": "As2Te3", "film": "AgCl", "fit": 1}, "method": "One abrupt interface between two stoichiometric slabs in vacuum, at 0 K, with the film strained to the substrate. Indices are on the axes of each space group's standard setting. Each crystal was relaxed beforehand in r²SCAN+rVV10 in VASP. The learned potential PET-MAD ranked its faces and endings, and with D3 chose the arrangement, and but for magnetic metals and some other magnets set the film's thinning and inner displacements and each slab's far face, which DFT holds as they are. r²SCAN+rVV10 in our DFT code (PAW, 480 eV, dipole correction) relaxed up to 6 Å on each side of the interface, and the same atoms of each slab alone, for up to three pairs of endings. The values are those of the pair with the highest work of separation less the cost of its two cuts, which is the potential's less what the bare slabs gain in DFT. Band edges are those of the unstrained bulk crystals in HSE06, plus any spin–orbit shift from r²SCAN in VASP, lined up by the atoms' potentials in each slab's middle, and followed to the interface along any field there.", "check_against_measurements": {"summary": "The valence offsets were compared with published measurements on 103 pairs, whatever face was measured, and the conduction offsets on 40, many of them derived from measured gaps. They were 0.91 and 0.93 eV off (root mean square). Half of the valence offsets were within 0.38 eV, but 19 missed by over 1 eV, and the worst by 3.9 eV. Sorted afterwards, those with a face that is said to be made neutral by a partly filled plane, or with a warning of a field, did no better than predicting no change, and those with a gap of over 6 eV were about 1.2 eV off. The work and the dipole are unchecked. About a fifth of the library was added after this comparison: most of its magnets, ordered alloys and semimetals, every crystal of over 24 atoms, and those with Pr, Nd or a noble gas.", "properties": {"valence offset": {"bar": "missed, with a mean error in a change of 0.92 eV, against a bar of 0.35 and 1.76 for predicting no change", "least_change_taken_as_resolved": "0.95 eV"}, "conduction offset": {"bar": "missed, with a mean error in a change of 0.70 eV, against a bar of 0.35 and 1.42 for predicting no change", "least_change_taken_as_resolved": "0.95 eV"}}}, "known_limit": "Our DFT code often warns that a k-mesh, which is shifted off Γ, lacks the crystal's symmetry. For 107 bulk crystals with that warning, the HSE06 gaps were within 0.1 eV of VASP's. Its effect on the slabs is untested.", "warnings": ["Spin–orbit coupling may close or invert As₂Te₃'s gap, which these edges don't allow for, so they may be out by a few tenths of an eV.", "Nothing tests how far the two crystals would react in time, or whether this interface could be grown. Other faces, endings or oxygen contents can give very different values."], "substrate": {"formula": "As2Te3", "space_group": "C2/m", "lattice_lengths_A": [14.653, 4.022, 10.022], "face": "(100)", "cells_in_the_ending": 1, "outer_planes_before_relaxing": "Te, AsTe at 1.3 Å, AsTe at 2.6 Å", "on_the_relaxed_bare_face": "each element's outermost atom lies at a depth of 0.0 Å for Te and 1.2 Å for As", "hse06_gap_eV": 0.67, "r2scan_rvv10_gap_without_spin_orbit_coupling_eV": 0.57, "spin_orbit_coupling_included": true, "bare_ionisation_energy_eV": 4.88, "bare_electron_affinity_eV": 4.22}, "film": {"formula": "AgCl", "space_group": "Fm-3m", "lattice_lengths_A": [5.502, 5.502, 5.502], "face": "(100)", "cells_in_the_ending": 1, "outer_planes_before_relaxing": "AgCl, AgCl at 2.8 Å", "on_the_relaxed_bare_face": "each element's outermost atom lies at a depth of 0.0 Å for Cl and 0.4 Å for Ag", "note": "The lattice lengths are the unstrained crystal's, and the bare levels the strained film's.", "hse06_gap_eV": 2.36, "r2scan_rvv10_gap_without_spin_orbit_coupling_eV": 1.42, "spin_orbit_coupling_included": true, "bare_ionisation_energy_eV": 6.56, "bare_electron_affinity_eV": 4.2}, "fit": "5 cells of AgCl(100) on 2 of As₂Te₃(100), with [011] along [010], in 80.6 Å² and 160 atoms; the film is strained by +3.4% and +3.0% in the plane and −2.8% along its normal", "values": {"valence_offset_eV": -0.73, "conduction_offset_eV": 0.96, "work_of_separation_J_per_m2": 0.36, "shortest_distance_across_A": 2.73, "interface_dipole_eV": 0.95, "alignment": "straddling (type I), with the lower conduction edge in As₂Te₃ and the higher valence edge in As₂Te₃"}, "standard_errors": {}, "definitions": {"valence_offset_eV": "The film's valence edge less the substrate's.", "conduction_offset_eV": "The film's conduction edge less the substrate's.", "work_of_separation_J_per_m2": "The energy to part the interface into two relaxed slabs, with the film still strained.", "shortest_distance_across_A": "The shortest distance between an atom of the substrate and one of the film.", "interface_dipole_eV": "How far joining raises the film's levels against the substrate's, from where a common vacuum level puts them."}, "search": ["the learned potential PET-MAD, with D3's dispersion, relaxed 32 placings, and has a work of separation of 0.36 J/m² for this one", "As₂Te₃ ends, before relaxing and in one cell of its face, in Te, AsTe at 1.3 Å, AsTe at 2.6 Å", "AgCl ends, before relaxing and in one cell of its face, in AgCl, AgCl at 2.8 Å"], "other_endings": [], "bonding": "shortest distance across 2.73 Å (Ag–Te, the film's atom first); contacts within 1.17 times their covalent radii and 0.7 Å of both atoms' shortest: Ag–Te 3.7 per nm² at 2.73–3.27 Å", "structure": {"cell_A": [[4.022, 0.0, 0.0], [0.0, 20.045, 0.0], [0.0, 0.0, 64.0]], "symbols": "Te As Te As Te Te As Te As Te Te As Te As Te Te As Te As Te Te As Te As Te Te As Te As Te Te As Te As Te Te As Te As Te Te As Te As Te Te As Te As Te Te As Te As Te Te As Te As Te Te As Te As Te Te As Te As Te Te As Te As Te Te As Te As Te Ag Cl Ag Cl Ag Cl Ag Cl Ag Cl Ag Cl Ag Cl Ag Cl Ag Cl Ag Cl Ag Cl Ag Cl Ag Cl Ag Cl Ag Cl Ag Cl Ag Cl Ag Cl Ag Cl Ag Cl Ag Cl Ag Cl Ag Cl Ag Cl Ag Cl Ag Cl Ag Cl Ag Cl Ag Cl Ag Cl Ag Cl Ag Cl Ag Cl Ag Cl Ag Cl Ag Cl Ag Cl Ag Cl Ag Cl Ag Cl", "substrate_atoms": 80, "positions_from_the_learned_potential_A": [[2.01, 5.13, 7.26], [4.02, 6.5, 8.46], [4.01, 1.83, 8.67], [2.0, 3.48, 9.8], [2.0, 8.78, 10.1], [4.02, 5.36, 10.82], [4.01, 0.61, 11.13], [2.0, 2.27, 12.25], [2.01, 7.55, 12.43], [0.0, 8.96, 13.63], [4.02, 4.61, 14.63], [2.01, 6.02, 15.83], [2.01, 1.3, 16.01], [4.02, 2.95, 17.12], [4.02, 8.18, 17.39], [2.01, 4.8, 18.18], [2.01, 0.01, 18.45], [4.02, 1.66, 19.55], [4.02, 6.96, 19.73], [2.01, 8.37, 20.94], [2.01, 4.02, 21.93], [0.0, 5.43, 23.14], [4.02, 0.71, 23.31], [2.01, 2.36, 24.42], [2.01, 7.59, 24.69], [4.02, 4.21, 25.48], [0.0, 9.44, 25.75], [2.01, 1.07, 26.86], [2.01, 6.37, 27.03], [0.0, 7.78, 28.24], [4.02, 3.43, 29.23], [2.01, 4.84, 30.38], [1.97, 0.14, 30.61], [3.99, 1.79, 31.73], [4.01, 6.94, 31.99], [1.98, 3.6, 32.72], [1.99, 8.85, 33.04], [4.02, 0.57, 34.19], [3.97, 5.62, 34.27], [1.93, 6.91, 35.6], [2.01, 15.15, 7.26], [4.02, 16.53, 8.46], [4.01, 11.85, 8.67], [2.0, 13.51, 9.8], [2.0, 18.8, 10.1], [4.02, 15.39, 10.82], [4.01, 10.63, 11.13], [2.0, 12.29, 12.25], [2.01, 17.58, 12.43], [0.0, 18.98, 13.63], [4.02, 14.64, 14.63], [2.01, 16.04, 15.83], [2.01, 11.32, 16.01], [4.02, 12.97, 17.12], [4.02, 18.2, 17.39], [2.01, 14.82, 18.18], [2.01, 10.03, 18.45], [4.02, 11.68, 19.55], [4.02, 16.98, 19.73], [2.01, 18.39, 20.94], [2.01, 14.05, 21.93], [0.0, 15.45, 23.14], [4.02, 10.73, 23.31], [2.01, 12.38, 24.42], [2.01, 17.61, 24.69], [4.02, 14.23, 25.48], [0.0, 19.46, 25.75], [2.01, 11.09, 26.86], [2.01, 16.39, 27.03], [0.0, 17.8, 28.24], [4.02, 13.45, 29.23], [2.02, 14.81, 30.47], [2.02, 10.1, 30.68], [0.01, 11.81, 31.8], [0.0, 17.0, 32.09], [2.01, 13.62, 32.82], [2.0, 18.98, 33.02], [0.02, 10.53, 34.21], [0.01, 15.94, 34.49], [2.01, 17.42, 35.54], [3.65, 15.24, 56.56], [1.64, 17.25, 56.74], [1.64, 17.23, 54.03], [3.65, 15.23, 53.91], [3.64, 15.22, 51.28], [1.63, 17.22, 51.28], [1.63, 17.22, 48.6], [3.64, 15.22, 48.6], [3.64, 15.22, 45.93], [1.63, 17.22, 45.93], [1.63, 17.22, 43.26], [3.64, 15.22, 43.26], [3.66, 15.14, 40.55], [1.77, 17.23, 40.59], [1.53, 16.87, 38.11], [3.76, 14.83, 37.85], [3.65, 11.23, 56.56], [1.64, 13.24, 56.74], [1.64, 13.23, 54.03], [3.65, 11.22, 53.91], [3.64, 11.21, 51.28], [1.63, 13.21, 51.28], [1.63, 13.21, 48.6], [3.64, 11.21, 48.6], [3.64, 11.21, 45.93], [1.63, 13.21, 45.93], [1.63, 13.21, 43.26], [3.64, 11.21, 43.26], [3.7, 11.23, 40.45], [1.63, 13.21, 40.63], [1.45, 12.97, 37.84], [3.16, 11.14, 37.7], [3.65, 7.22, 56.56], [1.64, 9.23, 56.74], [1.64, 9.22, 54.03], [3.65, 7.21, 53.91], [3.64, 7.2, 51.28], [1.63, 9.2, 51.28], [1.63, 9.2, 48.6], [3.64, 7.2, 48.6], [3.64, 7.2, 45.93], [1.63, 9.2, 45.93], [1.63, 9.2, 43.26], [3.64, 7.2, 43.26], [3.68, 7.22, 40.74], [1.69, 9.39, 40.65], [1.65, 9.1, 37.76], [3.86, 7.38, 38.27], [3.65, 3.21, 56.56], [1.64, 5.22, 56.74], [1.64, 5.21, 54.03], [3.65, 3.21, 53.91], [3.64, 3.19, 51.28], [1.63, 5.19, 51.28], [1.63, 5.19, 48.6], [3.64, 3.19, 48.6], [3.64, 3.19, 45.93], [1.63, 5.19, 45.93], [1.63, 5.19, 43.26], [3.64, 3.19, 43.26], [3.72, 3.19, 40.43], [1.72, 5.09, 40.49], [1.7, 5.09, 37.73], [3.7, 3.21, 37.65], [3.65, 19.25, 56.56], [1.64, 1.21, 56.74], [1.64, 1.2, 54.03], [3.65, 19.24, 53.91], [3.64, 19.22, 51.28], [1.63, 1.18, 51.28], [1.63, 1.18, 48.6], [3.64, 19.22, 48.6], [3.64, 19.22, 45.93], [1.63, 1.18, 45.93], [1.63, 1.18, 43.26], [3.64, 19.22, 43.26], [3.71, 19.33, 40.54], [1.71, 1.27, 40.62], [1.89, 1.23, 37.85], [3.98, 19.48, 37.92]], "relaxed_positions_A": [[2.01, 5.13, 7.26], [4.02, 6.5, 8.46], [4.01, 1.83, 8.67], [2.0, 3.48, 9.8], [2.0, 8.78, 10.1], [4.02, 5.36, 10.82], [4.01, 0.61, 11.13], [2.0, 2.27, 12.25], [2.01, 7.55, 12.43], [0.0, 8.96, 13.63], [4.02, 4.61, 14.63], [2.01, 6.02, 15.83], [2.01, 1.3, 16.01], [4.02, 2.95, 17.12], [4.02, 8.18, 17.39], [2.01, 4.8, 18.18], [2.01, 0.01, 18.45], [4.02, 1.66, 19.55], [4.02, 6.96, 19.73], [2.01, 8.37, 20.94], [2.01, 4.02, 21.93], [0.0, 5.43, 23.14], [4.02, 0.71, 23.31], [2.01, 2.36, 24.42], [2.01, 7.59, 24.69], [4.02, 4.21, 25.48], [0.0, 9.44, 25.75], [2.01, 1.07, 26.86], [2.01, 6.37, 27.03], [0.0, 7.78, 28.24], [4.02, 3.43, 29.23], [2.01, 4.83, 30.45], [2.0, 0.12, 30.55], [4.01, 1.78, 31.68], [4.01, 6.96, 31.96], [1.99, 3.53, 32.75], [1.99, 8.84, 33.03], [4.01, 0.55, 34.16], [3.98, 5.64, 34.23], [1.95, 6.89, 35.55], [2.01, 15.15, 7.26], [4.02, 16.53, 8.46], [4.01, 11.85, 8.67], [2.0, 13.51, 9.8], [2.0, 18.8, 10.1], [4.02, 15.39, 10.82], [4.01, 10.63, 11.13], [2.0, 12.29, 12.25], [2.01, 17.58, 12.43], [0.0, 18.98, 13.63], [4.02, 14.64, 14.63], [2.01, 16.04, 15.83], [2.01, 11.32, 16.01], [4.02, 12.97, 17.12], [4.02, 18.2, 17.39], [2.01, 14.82, 18.18], [2.01, 10.03, 18.45], [4.02, 11.68, 19.55], [4.02, 16.98, 19.73], [2.01, 18.39, 20.94], [2.01, 14.05, 21.93], [0.0, 15.45, 23.14], [4.02, 10.73, 23.31], [2.01, 12.38, 24.42], [2.01, 17.61, 24.69], [4.02, 14.23, 25.48], [0.0, 19.46, 25.75], [2.01, 11.09, 26.86], [2.01, 16.39, 27.03], [0.0, 17.8, 28.24], [4.02, 13.45, 29.23], [2.01, 14.83, 30.49], [2.0, 10.1, 30.67], [0.0, 11.79, 31.79], [-0.0, 17.03, 32.07], [2.01, 13.6, 32.82], [1.99, 18.98, 32.98], [0.01, 10.48, 34.18], [0.01, 15.98, 34.47], [2.01, 17.48, 35.55], [3.76, 15.3, 56.52], [1.74, 17.31, 56.7], [1.74, 17.3, 53.99], [3.75, 15.3, 53.87], [3.74, 15.28, 51.24], [1.73, 17.28, 51.24], [1.73, 17.28, 48.56], [3.74, 15.28, 48.56], [3.74, 15.28, 45.89], [1.73, 17.28, 45.89], [1.73, 17.28, 43.22], [3.74, 15.28, 43.22], [3.72, 15.17, 40.53], [1.9, 17.26, 40.55], [1.3, 16.9, 38.12], [3.69, 14.84, 37.83], [3.76, 11.3, 56.52], [1.74, 13.3, 56.7], [1.74, 13.29, 53.99], [3.75, 11.29, 53.87], [3.74, 11.27, 51.24], [1.73, 13.27, 51.24], [1.73, 13.27, 48.56], [3.74, 11.27, 48.56], [3.74, 11.27, 45.89], [1.73, 13.27, 45.89], [1.73, 13.27, 43.22], [3.74, 11.27, 43.22], [3.73, 11.24, 40.43], [1.67, 13.23, 40.59], [1.41, 12.97, 37.89], [3.2, 11.19, 37.67], [3.76, 7.29, 56.52], [1.74, 9.29, 56.7], [1.74, 9.28, 53.99], [3.75, 7.28, 53.87], [3.74, 7.26, 51.24], [1.73, 9.27, 51.24], [1.73, 9.27, 48.56], [3.74, 7.26, 48.56], [3.74, 7.26, 45.89], [1.73, 9.27, 45.89], [1.73, 9.27, 43.22], [3.74, 7.26, 43.22], [3.69, 7.22, 40.69], [1.71, 9.4, 40.62], [1.66, 9.19, 37.86], [3.87, 7.46, 38.21], [3.76, 3.28, 56.52], [1.74, 5.28, 56.7], [1.74, 5.27, 53.99], [3.75, 3.27, 53.87], [3.74, 3.25, 51.24], [1.73, 5.26, 51.24], [1.73, 5.26, 48.56], [3.74, 3.25, 48.56], [3.74, 3.25, 45.89], [1.73, 5.26, 45.89], [1.73, 5.26, 43.22], [3.74, 3.25, 43.22], [3.76, 3.23, 40.43], [1.74, 5.13, 40.44], [1.7, 5.1, 37.72], [3.67, 3.21, 37.62], [3.76, 19.31, 56.52], [1.74, 1.28, 56.7], [1.74, 1.26, 53.99], [3.75, 19.31, 53.87], [3.74, 19.29, 51.24], [1.73, 1.25, 51.24], [1.73, 1.25, 48.56], [3.74, 19.29, 48.56], [3.74, 19.29, 45.89], [1.73, 1.25, 45.89], [1.73, 1.25, 43.22], [3.74, 19.29, 43.22], [3.76, 19.36, 40.52], [1.75, 1.3, 40.58], [1.9, 1.24, 37.83], [4.02, 19.49, 37.9]], "largest_force_eV_per_A": 0.04}, "run_times": ["structure search with the learned potential PET-MAD and D3 (160 atoms): 413 s on 16 vCPUs (AMD EPYC).", "r²SCAN+rVV10 potentials and edges of a bulk crystal in our DFT code, 2 runs (2 to 10 atoms): 6 to 7 s each on 16 vCPUs (AMD EPYC, Intel Xeon).", "HSE06 band edges of a bulk crystal in our DFT code, 2 runs (2 to 10 atoms): 9 to 19 s each on 16 vCPUs (AMD EPYC, Intel Xeon).", "r²SCAN+rVV10 relaxation of a slab in our DFT code, 3 runs (80 to 160 atoms): 145 to 928 s each on 16 vCPUs (AMD EPYC).", "r²SCAN+rVV10 single point of a slab in our DFT code, 3 runs (80 to 160 atoms): 86 to 340 s each on 16 vCPUs (AMD EPYC)."]}